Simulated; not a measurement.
{"series": "Selective deposition: MoCl₅ [molybdenum pentachloride] on a layer of BuNH₂ [butylamine] on each surface", "what_changes": "the surface", "about": "These values are gathered from the members' own records, and the series may have further members that aren't given here. A pair of members is compared in the methods that have both. The methods disagree on it if two put it in opposite orders, each by more than any stated margin, and it's otherwise too close to tell if one is within that margin. Signs are counted likewise. A percentage is null where the mean size is within the margin. Agreement between methods doesn't show that they're right.", "quantities": [{"quantity": "the whole precursor's adsorption energy on the full layer, in eV", "methods_and_checks": ["Plane-wave PAW DFT on slabs in the DFT code. Learned potentials proposed the structures, r²SCAN+rVV10 converged them, and any other method is a single point on those. Energies have no zero-point terms. Each member has the fastest of its searched reactions, by transition-state theory at 250 °C and 10 Pa, so the sort can change along the series. A product can fall back until its by-product leaves, or until a further step uses it up, which is assumed to take a second. An H atom that splits off an arriving molecule on a metal is assumed not to return. The layer is one packing in a small periodic cell, on an ideal slab, and a missing molecule repeats in every cell. A real layer has a range of gaps, and boundaries and dirt, and can spread aside to make room. A co-reactant can also change it, as by hydrolysing a silane's remaining ligands. So these numbers don't say whether a real film grows. No barrier in a layer has been checked against a measurement. Forty cases on layers were searched again, from another seed and with twice the effort. In r²SCAN+rVV10, 76 bound states moved by 0.06 eV on average (5% of the binding), and three were lower by 0.2 to 0.9 eV. 126 reactions' tops moved by 0.15 eV (13% of their mean distance from the gas's level): 12 were lower by 0.2 to 1.3 eV, and 14 higher by 0.2 to 1.0. So the fastest rate at 250 °C moved over a hundredfold on 17 of 75 faces. Both searches share their potentials and their rules for sites, and can miss the same path. These are calculated steps on ideal slabs, and no forecast of whether or where a film grows, even where the methods agree. A rule that we built on such steps called 22 of 50 published cases of selective deposition rightly (44%), where always saying “no selectivity” gets 25."], "members": [{"member": "amorphous Si₃N₄ with 4.3 NH₂ and 4.3 NH per nm²", "r²SCAN+rVV10": -2.46, "rev-vdW-DF2": -1.98, "optB88-vdW": -2.32, "HSE06-D3(BJ)": -2.68}, {"member": "bare Mo(110)", "note": "It binds more strongly beyond a barrier to its entry. It's held by a transfer of charge, with no bond, and so this depends on its coverage.", "r²SCAN+rVV10": -1.67, "rev-vdW-DF2": -1.32, "optB88-vdW": -1.56}, {"member": "bare TiN(100)", "note": "It's held by a transfer of charge, with no bond, and so this depends on its coverage.", "r²SCAN+rVV10": -1.61, "rev-vdW-DF2": -1.22, "optB88-vdW": -1.49}, {"member": "bare W(110)", "note": "It's held by a transfer of charge, with no bond, and so this depends on its coverage.", "r²SCAN+rVV10": -1.61, "rev-vdW-DF2": -1.31, "optB88-vdW": -1.54}], "agreement": {"margin": 0.1, "all methods": {"on_each_member's_sign": {"agree": 4, "disagree": 0}, "on_each_pair's_order": {"agree": 3, "disagree": 0, "too_close_to_tell": 3}}, "rev-vdW-DF2 against r²SCAN+rVV10": {"on_each_member's_sign": {"agree": 4, "disagree": 0}, "on_each_pair's_order": {"agree": 3, "disagree": 0, "too_close_to_tell": 3}, "mean_difference": 0.38, "mean_absolute_difference_as_percent_of_the_mean_size": 20.7, "mean_absolute_difference_in_changes_between_members_as_percent_of_their_mean_size": 22.2}, "optB88-vdW against r²SCAN+rVV10": {"on_each_member's_sign": {"agree": 4, "disagree": 0}, "on_each_pair's_order": {"agree": 3, "disagree": 0, "too_close_to_tell": 3}, "mean_difference": 0.11, "mean_absolute_difference_as_percent_of_the_mean_size": 6.0, "mean_absolute_difference_in_changes_between_members_as_percent_of_their_mean_size": 8.4}}}, {"quantity": "the energy of the fastest reaction's top on the full layer, from the reactants, in eV"}, {"quantity": "the whole precursor's adsorption energy on the layer with one molecule missing, in eV", "methods_and_checks": ["Plane-wave PAW DFT on slabs in the DFT code. Learned potentials proposed the structures, r²SCAN+rVV10 converged them, and any other method is a single point on those. Energies have no zero-point terms. Each member has the fastest of its searched reactions, by transition-state theory at 250 °C and 10 Pa, so the sort can change along the series. A product can fall back until its by-product leaves, or until a further step uses it up, which is assumed to take a second. An H atom that splits off an arriving molecule on a metal is assumed not to return. The layer is one packing in a small periodic cell, on an ideal slab, and a missing molecule repeats in every cell. A real layer has a range of gaps, and boundaries and dirt, and can spread aside to make room. A co-reactant can also change it, as by hydrolysing a silane's remaining ligands. So these numbers don't say whether a real film grows. No barrier in a layer has been checked against a measurement. Forty cases on layers were searched again, from another seed and with twice the effort. In r²SCAN+rVV10, 76 bound states moved by 0.06 eV on average (5% of the binding), and three were lower by 0.2 to 0.9 eV. 126 reactions' tops moved by 0.15 eV (13% of their mean distance from the gas's level): 12 were lower by 0.2 to 1.3 eV, and 14 higher by 0.2 to 1.0. So the fastest rate at 250 °C moved over a hundredfold on 17 of 75 faces. Both searches share their potentials and their rules for sites, and can miss the same path. These are calculated steps on ideal slabs, and no forecast of whether or where a film grows, even where the methods agree. A rule that we built on such steps called 22 of 50 published cases of selective deposition rightly (44%), where always saying “no selectivity” gets 25."], "members": [{"member": "amorphous Si₃N₄ with 4.3 NH₂ and 4.3 NH per nm²", "note": "The full layer's own pose binds less well without the missing molecule.", "r²SCAN+rVV10": -1.91, "rev-vdW-DF2": -1.75, "optB88-vdW": -1.98, "HSE06-D3(BJ)": -1.89}, {"member": "bare Mo(110)", "note": "It binds more strongly beyond a barrier to its entry. It's held by a transfer of charge, with no bond, and so this depends on its coverage.", "r²SCAN+rVV10": -1.99, "rev-vdW-DF2": -1.58, "optB88-vdW": -1.83}, {"member": "bare TiN(100)", "r²SCAN+rVV10": -3.64, "rev-vdW-DF2": -2.48, "optB88-vdW": -2.86}, {"member": "bare W(110)", "note": "It binds more strongly beyond a barrier to its entry. It's held by a transfer of charge, with no bond, and so this depends on its coverage.", "r²SCAN+rVV10": -1.86, "rev-vdW-DF2": -1.47, "optB88-vdW": -1.74}], "agreement": {"margin": 0.1, "all methods": {"on_each_member's_sign": {"agree": 4, "disagree": 0}, "on_each_pair's_order": {"agree": 3, "disagree": 0, "too_close_to_tell": 3}}, "rev-vdW-DF2 against r²SCAN+rVV10": {"on_each_member's_sign": {"agree": 4, "disagree": 0}, "on_each_pair's_order": {"agree": 4, "disagree": 0, "too_close_to_tell": 2}, "mean_difference": 0.53, "mean_absolute_difference_as_percent_of_the_mean_size": 22.6, "mean_absolute_difference_in_changes_between_members_as_percent_of_their_mean_size": 55.7}, "optB88-vdW against r²SCAN+rVV10": {"on_each_member's_sign": {"agree": 4, "disagree": 0}, "on_each_pair's_order": {"agree": 3, "disagree": 0, "too_close_to_tell": 3}, "mean_difference": 0.248, "mean_absolute_difference_as_percent_of_the_mean_size": 12.0, "mean_absolute_difference_in_changes_between_members_as_percent_of_their_mean_size": 47.8}}}, {"quantity": "the energy of the fastest reaction's top on the layer with one molecule missing, from the reactants, in eV"}]}